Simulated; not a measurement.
{"formula": "SiAsSe3", "space_group": "R-3", "property": "dielectric response", "method": {"name": "r²SCAN perturbation theory for the field, and r²SCAN+rVV10 finite displacements for the vibrations, at 0 K", "program": "dft", "known_error": "In our tests against measurements, in r²SCAN, electronic permittivities of main-group and closed-shell compounds were typically 4% too high (65 crystals), and static ones under 20 were 4% off (85, mostly measured at room temperature)."}, "notes": ["In our tests on crystals that have gaps under 1.5 eV and no Pb or Bi, the electronic permittivity was up to 40% off.", "The indices and the reflectance, at normal incidence, hold well below the gap and above the vibrations, and the polarisability is by Clausius and Mossotti's relation. A single permittivity is a mean over directions, and the single index and the reflectance follow from the mean electronic permittivity. The principal indices are listed lowest first, and the birefringence is their spread.", "Tensors have x along a and y in the plane of a and b, and a Born tensor is that of the atom at its site's listed position, with a row for each direction of the field.", "The listed frequencies are harmonic, at Γ and transverse, with each degenerate set given once. Stability away from Γ wasn't calculated.", "The remaining notes are on the crystal's structure and ground state.", "The gap in r²SCAN+rVV10 is typically 20 to 30% too narrow, by our tests."], "caution": "The crystal's structure or ground state is in some doubt; see the notes after the results.", "structure": {"cell": {"a": 6.425, "c": 21.658}, "sites": [["As", "6c", 0, 0, 0.1943], ["Si", "6c", 0, 0, 0.447], ["Se", "18f", -0.0115, 0.3287, 0.5893]], "relaxed_in": "r²SCAN+rVV10", "starting_structure": "a guess, made by putting other elements into a known structure and scaling its cell"}, "values": {"static_permittivity": 13.9, "electronic_permittivity": 8.34, "ionic_permittivity": 5.57, "refractive_index": 2.89, "principal_refractive_indices": [2.398, 3.104, 3.104], "birefringence": 0.706, "reflectance_below_the_gap": 0.236, "electronic_polarisability_Å3_per_formula_unit": 21.9, "static_permittivity_tensor": [[17.8, 0, 0], [0, 17.8, 0], [0, 0, 6.11]], "electronic_permittivity_tensor": [[9.63, 0, 0], [0, 9.63, 0], [0, 0, 5.75]], "born_charges_e": [{"site": "As", "mean": 2.84, "tensor": [[3.57, 0.45, 0], [-0.45, 3.57, 0], [0, 0, 1.38]]}, {"site": "Si", "mean": 2.05, "tensor": [[2.91, -0.72, 0], [0.72, 2.91, 0], [0, 0, 0.34]]}, {"site": "Se", "mean": -1.63, "tensor": [[-2.6, 0.68, -0.39], [0.5, -1.72, 0.37], [-0.17, 0.12, -0.58]]}], "infrared_active_frequencies_cm-1": [60, 104, 121, 133, 202, 241, 316, 402], "permittivity_that_each_adds": [2.86, 0.05, 0.0, 0.21, 1.84, 0.04, 0.02, 0.54], "other_optical_frequencies_cm-1": [58, 69, 87, 89, 150, 193, 210, 227, 400, 545], "highest_polar_longitudinal_frequency_cm-1": 421}, "ground_state": {"method": "r²SCAN+rVV10", "program": "dft", "energy_above_hull_meV_per_atom": 66, "magnetic_order": "none"}, "notes_on_the_results": {"notes": ["Of the 5.57 that the ions add to the mean permittivity, 2.86 comes from the vibration at 60 cm⁻¹ (kinetic energy 89% Se), 1.84 from that at 202 cm⁻¹ (53% Se and 46% As) and 0.54 from that at 402 cm⁻¹ (80% Si and 19% Se). The polar vibrations' mean frequency, weighted by what each adds and taken over inverse squares, is 81 cm⁻¹.", "The lowest optical vibration's kinetic energy is 55% As and 44% Se, and the highest one's 97% Si.", "The structure's symmetry forbids piezoelectricity.", "The remaining notes are on the crystal's structure and ground state.", "The crystal's relaxation moved far from the starting structure."]}, "run_times": {"this_property": ["r²SCAN+rVV10 finite-difference Γ-point phonons with their ground state (10 atoms, 81 k-points): 67 s on 16 vCPUs (AMD EPYC).", "r²SCAN DFPT permittivity and Born charges with their ground state (10 atoms, 81 k-points, further k-points of its own for the field's response): 72 s on 16 vCPUs (AMD EPYC).", "Together these used 37 vCPU-minutes."]}}